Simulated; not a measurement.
{"formula": "Zr2SbSe2", "space_group": "R-3m", "property": "Bader charges", "method": {"name": "r²SCAN+rVV10, with Bader's analysis of the density", "program": "our DFT code", "known_error": "In our tests on over 100 crystals, our DFT code's and VASP's mean charges of an element differed by 0.01 e in the median, and by about 0.3 e at most, in perchlorates, where our DFT code's match a calculation with all the electrons."}, "notes": ["A Bader charge is not an oxidation state: in a salt it's usually smaller, and in an alloy it also counts how the atoms share the space.", "Our own script averages the atoms' charges, and gives any maximum of the density on a bond between two like atoms of a non-metal or metalloid to those atoms.", "Electrons between the atoms, as in an electride, count as an atom's unless the density has a maximum there.", "The values leave out spin–orbit coupling."], "values": {"mean_charges_e": {"Zr": 1.77, "Sb": -1.46, "Se": -1.04}, "mean_basin_volumes_Å3": {"Zr": 14.8, "Sb": 32.0, "Se": 32.9}}, "structure": {"cell": {"a": 3.904, "c": 28.926}, "sites": [["Zr", "6c", 0, 0, 0.3968], ["Sb", "3a", 0, 0, 0], ["Se", "6c", 0, 0, 0.2187]], "relaxed_in": "r²SCAN+rVV10", "starting_structure": "a guess, made by putting other elements into a structure that a learned potential had relaxed, and scaling its cell"}, "ground_state": {"method": "r²SCAN+rVV10", "program": "our DFT code", "energy_above_hull_meV_per_atom": 140, "magnetic_order": "none"}, "run_times": {"this_property": ["Our DFT code, r²SCAN+rVV10 single point with Bader charges (5 atoms, 784 k-points): 17 s on 4 vCPUs (AMD EPYC)."]}}